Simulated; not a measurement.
{"reaction": "Nb(NH2)3Cl2 + NH3 → Nb(NH2)4Cl + HCl", "what": "Protolysis in the gas: the NH2 of NH3 takes the place of Cl on Nb, and that leaves with its H.", "about": "One reaction of two uncharged molecules in the gas. The first is a precursor for atomic layer or chemical vapour deposition, a fragment of one or the product of its earlier exchanges, and the other a co-reactant, etchant, by-product or radical that it may meet. Such reactions run where doses overlap, and are only analogues of those on a surface. The reaction was listed by rule, so the same pair may react faster in another way, and its molecules may never have been made. Each is taken as a monomer, though some, such as BH3 and many of Al's, dimerise. Formulas show which atoms are joined, and no multiple bonds.", "method": {"program": "PySCF 2.15.1, in Gaussian basis sets with density fitting. Elements beyond Kr have scalar-relativistic core potentials, and lighter ones no relativity.", "search": "The learned potential OrbMol-v2 searched each molecule's shapes, conformers and spins. It sought the path from random guesses with the bonds half made, and by drawing the free molecules together, and followed each saddle down on both sides. Isomers of one complex are taken to interconvert freely.", "structures": "The lowest few forms of each molecule and the lowest path's saddles were relaxed in ωB97X-D3(BJ), in def2-TZVP with def2-SVP on C and H. So were that path's intermediates, and the reactants' complex and the deepest one where the potential binds them by over 34 kJ/mol, in one whole spin. That functional also gave the harmonic vibrations (by finite differences), the dipoles, the Mayer bond orders and the Hirshfeld charges, whose free atoms are spherical, spin-restricted Hartree–Fock ones.", "energies": "Single points on those structures in def2-TZVPD, with no counterpoise correction. ωB97M-V is the main method, and each molecule has the spin that is lowest in it. Open shells are unrestricted, and so is a singlet saddle, pair's complex or molecule with a partly filled d shell, where ωB97X-D3(BJ) finds that lower. Those states were tested for stability only in that functional, from which the others start. The d⁰ molecules of Cr, Ru and Os were tested too, unless a doubt says otherwise, but are taken as open shells only where all four functionals prefer that by 8 kJ/mol or more, since exact exchange favours it. Other singlet molecules are restricted and untested. r²SCAN has no exact exchange, and usually puts barriers too low. Spin–orbit coupling is left out, but for the levels of free O, OH and halogen atoms, which are from separate first-order PBE0 runs in our DFT code.", "CCSD(T)": "On restricted Hartree–Fock orbitals with a frozen core, in def2-TZVPP, plus MP2's change on going to def2-QZVPP. It isn't extrapolated to a complete basis. Transition metals' outer s and p shells, and the d shells of Ga to Br and In to I, are correlated in these valence bases with no counterpoise correction, which overbinds their saddles and complexes (by up to 26 kJ/mol, or 39%, in a few tests in MP2).", "thermal_terms": "Ideal gases at 1 bar, of rigid rotors with unscaled harmonic vibrations, each in one conformer. The entropy of modes under about 100 cm⁻¹ is damped by Grimme's formula. All the methods share these terms.", "rates": "Transition-state theory from the free reactants over each saddle, with Eckart's tunnelling. That is in series with their meeting, as hard spheres 5 Å across, and with the products' parting, by detailed balance with such a meeting (or for a single product, with its falling apart at kT/h). They're forward rates, in the limit of high pressure, with any complex in a steady state. An error of 10 kJ/mol changes one eightfold at 300 °C. The shared entropies' error can be tenfold too, and isn't in the spread."}, "known_errors": ["Against measurements on small molecules, ωB97M-V missed three of our five marks. Its reaction enthalpies are off by 7 kJ/mol on average (8%) in 27 cases with no transition metal, which passed, and by 20 (24%) in 14 with one, which missed. Its 16 rates of abstraction are off threefold on average, which passed. Its 12 other rates are off twentyfold, and their changes between like cases by 106%, which missed. The worst are its only two of transition metals: Ti(NMe2)4 with NH3 is ten million times too slow, for no known reason, and Fe(CO)4 with H2, which changes spin, 20,000 times too fast. Its 20 activation energies are off by 7 kJ/mol (42%), which missed. In that order CCSD(T), which lacks that Ti case, is off by 6%, 16%, elevenfold, eightfold and 21%. Four more cases have no calculated rate. Nearly all the rates are of silanes and germanes, and none is of Mo, W, Ru, Rh or Ir, nor of an exchange between centres, a silylation, an addition to an oxo or a transfer of O.", "In 47 random cases with a rate, most of them small, a separate search from other random starts gave one over ten times higher in 1 (2%), by 300,000 times, and over ten times lower in 2.", "DFT refines only the potential's lowest saddle for a stage, unless that fails. "], "molecules": {"Nb(NH2)3Cl2": {"spin": "singlet", "reacting_bonds": ["Nb–Cl 2.31 Å, order 0.98"], "charges_e": ["Nb +0.84"], "dipole_D": 4.93, "symmetry_number": 1}, "NH3": {"spin": "singlet", "reacting_bonds": ["H–N 1.01 Å, order 1.00"], "dipole_D": 1.7, "symmetry_number": 3}, "Nb(NH2)4Cl": {"spin": "singlet", "reacting_bonds": ["Nb–N 1.98 Å, order 1.13"], "charges_e": ["Nb +0.87"], "dipole_D": 4.61, "symmetry_number": 1}, "HCl": {"spin": "singlet", "reacting_bonds": ["H–Cl 1.28 Å, order 0.99"], "dipole_D": 1.26, "symmetry_number": 1}}, "reaction_enthalpy_at_298_K_kJ_mol": {"ωB97M-V": 60.7, "PW6B95-D3(BJ)": 67.2, "PBE0-D3(BJ)": 65.9, "r²SCAN-D4": 68.4, "CCSD(T)": 62.1, "range": "7.7 kJ/mol, 12% of their mean size", "signs": "agree"}, "of_which_zero_point_kJ_mol": -7.8, "reaction_entropy_at_298_K_J_mol_K": -16.0, "ωB97M-V_reaction_free_energy_at_1_bar_kJ_mol": {"100 °C": 66.4, "200 °C": 67.4, "300 °C": 68.2, "400 °C": 68.8}, "paths": [{"whole_spin": "singlet", "tries": 176, "path": "The lowest that one search found. A lower one may exist.", "another_search": "Those tries were in two searches, and the other's path is 1.8 powers of ten slower at 300 °C in ωB97M-V.", "stages": [{"no_barrier": "On the potential the free products can fall together into the reactants' complex with no barrier. ωB97X-D3(BJ) single points at 19 places on that approach, from +1 to -177 kJ/mol over those molecules in their lowest spins, show none over 4 kJ/mol, though one between two of them wouldn't show, and that functional and basis tend to bind more than ωB97M-V does."}], "lowest_complexes_found": [{"what": "the reactants' complex", "enthalpy_over_the_free_reactants_at_298_K_kJ_mol": {"ωB97M-V": -82.8, "PW6B95-D3(BJ)": -79.2, "PBE0-D3(BJ)": -80.2, "r²SCAN-D4": -79.1, "range": "3.7 kJ/mol, 5% of their mean size", "signs": "agree"}, "entropy_at_298_K_J_mol_K": -154.4, "parting": ["Nb–Cl 2.43 Å, order 0.90", "H–N 1.02 Å, order 0.96"], "forming": ["Nb–N 2.37 Å, order 0.39", "H–Cl 2.64 Å, order 0.00"], "charge_on_the_first_reactants_atoms_e": -0.21}]}], "rates": {"caution": "Some of these results are doubtful; see the notes after them.", "no_saddle": "The methods enter only by the reaction's free energy, so their agreement says nothing of the rate's error.", "°C": [100, 200, 300, 400], "log10_rate_constant_cm3_per_molecule_and_s": {"ωB97M-V": [-18.7, -16.8, -15.5, -14.6], "PW6B95-D3(BJ)": [-19.6, -17.5, -16.1, -15.1], "PBE0-D3(BJ)": [-19.4, -17.4, -16.0, -15.0], "r²SCAN-D4": [-19.8, -17.6, -16.2, -15.2], "CCSD(T)": [-18.9, -16.9, -15.7, -14.7], "range": [1.1, 0.8, 0.7, 0.6]}, "ωB97M-V_log10_chance_per_collision": [-9.4, -7.6, -6.4, -5.5], "ωB97M-V_limited_at_300_°C_by": "the products' parting, so this is only a ceiling, and the need to line up can make the real rate far lower", "notes_on_the_results": {"caution": ["The other search's path has a saddle, whose enthalpy in ωB97M-V is +30 kJ/mol over the free reactants, and gives a log10 rate constant of -17.4 at 300 °C. The path here may go through as narrow a pass, whose entropy its ceiling leaves out, so the real rate may be as low as that."]}}, "doubts": ["Some of these results are doubtful; see the notes after them."], "notes_on_the_results": {"doubts": ["The other search's path has a saddle, whose enthalpy in ωB97M-V is +30 kJ/mol over the free reactants, and gives a log10 rate constant of -17.4 at 300 °C. The path here may go through as narrow a pass, whose entropy its ceiling leaves out, so the real rate may be as low as that."]}, "run_times": ["search over shapes, conformers and spins, with the learned potential OrbMol-v2, 4 runs (2 to 14 atoms): 10 to 72 s each on 4 vCPUs (AMD EPYC, Intel Xeon).", "ωB97X-D3(BJ) relaxations and vibrations, and single points in four functionals, in PySCF, 2 runs (12 to 14 atoms): 1,180 to 1,328 s each on 8 vCPUs (AMD EPYC).", "ωB97X-D3(BJ) relaxations and vibrations, and single points in four functionals, in PySCF, 2 runs (2 to 4 atoms): 8 to 16 s each on 4 vCPUs (AMD EPYC).", "search for a reaction's path, with the learned potential OrbMol-v2, 2 runs (16 atoms): 338 to 412 s each on 16 vCPUs (AMD EPYC, Intel Xeon).", "ωB97X-D3(BJ) saddle search and vibrations, and single points in four functionals, in PySCF (16 atoms): 1,328 s on 8 vCPUs (AMD EPYC).", "ωB97X-D3(BJ) relaxation of a complex, its vibrations, and single points in four functionals, in PySCF, 2 runs (16 atoms): 1,525 to 1,568 s each on 8 vCPUs (AMD EPYC).", "CCSD(T) in a triple-zeta basis, and MP2 in that and a quadruple-zeta one, in PySCF (16 atoms): 2,944 s on 32 vCPUs (Intel Xeon).", "ωB97X-D3(BJ) single points along a path, in PySCF (16 atoms): 323 s on 8 vCPUs (AMD EPYC).", "CCSD(T) in a triple-zeta basis, and MP2 in that and a quadruple-zeta one, in PySCF, 2 runs (12 to 14 atoms): 1,161 to 1,744 s each on 16 vCPUs (AMD EPYC).", "CCSD(T) in a triple-zeta basis, and MP2 in that and a quadruple-zeta one, in PySCF, 2 runs (2 to 4 atoms): 4 to 8 s each on 4 vCPUs (AMD EPYC)."]}